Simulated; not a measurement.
{"series": "Ag in place of Ir at the dislocations of Ir", "what_changes": "the dislocation", "about": "These values are gathered from the members' own records, and the series may have further members that aren't given here. A pair of members is compared in the methods that have both. The methods disagree on it if two put it in opposite orders, each by more than any stated margin, and it's otherwise too close to tell if one is within that margin. Signs are counted likewise. A percentage is null where the mean size is within the margin. Agreement between methods doesn't show that they're right.", "quantities": [{"quantity": "the binding energy at the best place found, in eV (positive for attraction)", "methods_and_checks": ["Plane-wave PAW DFT, on periodic arrays of dislocations 1 to 4 nm apart. PBEsol relaxed the structures, or RPBE those of Fe, Co and Ni, and the other methods are single points. This kind of calculation narrowly missed its check against measurements. r²SCAN gave 9 of 13 bindings within a factor of 1.5 (median error 18%), while H in Al, N in Fe, O in Ta and Ag in Al were 36 to 70% too weak. Differences between like cases had 13 of 16 signs right, but a median error of 53%, where 50% was allowed. That covers only the hosts Al, Fe, Ni, Cu, Ag, Ta and W."], "members": [{"member": "1/2⟨110⟩ 60° dislocation"}, {"member": "1/2⟨110⟩ edge dislocation", "r²SCAN": 1.0}]}]}